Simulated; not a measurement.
{"property": "how strain changes a point defect's energies", "host": "zinc-blende GaAs", "formula": "GaAs", "defect": "N on a site of As paired with Zn on a site of Ga", "symbol": "N_As–Zn_Ga", "method": "Plane-wave PAW DFT, in a supercell of 256 sites with one k-point away from Γ, Gaussian smearing of 0.01 eV and no symmetry, at 0 K and without vibrations, dispersion or spin–orbit coupling. Each charge starts from its own lowest site, structure and spin, which a search of many sites, rebonded shapes and random moves had found in r²SCAN and HSE06, without strain and with an older build. HSE06 relaxed the atoms to 0.005 eV/Å without strain, and to 0.01 at each strain of the series. DD-r²SCAN and r²SCAN each moved the atoms again, without strain. Each method has its own lattice and elastic constants, and its cutoff's middle is 510 eV in HSE06, 570 eV in DD-r²SCAN and 570 eV in r²SCAN. DD-r²SCAN is a dielectric-dependent global hybrid on r²SCAN, whose 8.6% of exact exchange is the inverse of r²SCAN's optical permittivity. G₀W₀ gives only the slope of the host's gap, on r²SCAN's orbitals and lattice and among 6×6×6 k-points, and warned that its gap or screening isn't converged. Each relaxed cell was searched for lower electronic states. A strained one starts from the unstrained structure and magnetic order, so another form may come lower under strain. Dipoles come from the stress less the perfect supercell's, averaged over the defect's own symmetry. Charged formation energies have Kumagai and Oba's correction, with r²SCAN's static permittivity and its slope in the strain. Their dipoles take the band edge's own slope, in place of the program's estimated offset.", "known_error": "Against measurements, and as a share of their mean size, HSE06 missed the volumes of 12 dopants in Si, Ge, GaAs and diamond by 20% on average, the pressure shifts of 16 levels in Si, Ge, GaAs and InP by 19%, and the traceless dipoles of 6 defects in Si and diamond by 26%, with every clear sign right. Most of those levels' shifts are largely the band's own. No other host was checked, and so no oxide or nitride.", "definitions": "Strain and stress are positive in tension. The conventional cell's a lies along x and its b in the plane of x and y, and tensors are listed as xx, yy, zz, yz, xz and xy. The elastic dipole is minus the formation energy's slope in the strain, with the atoms' chemical potentials fixed. The relaxation volume is that energy's slope in the pressure, where 1 Å³ is 6.24 meV/GPa. It's the crystal's change of volume at a fixed number of sites. An atom's listed neighbours are only its nearest, and may leave out bonds that are over about a tenth longer. A charged defect's values depend on where its electrons go, and have the Fermi level tied to the valence band's top unless they name the conduction band. Where a strain splits either edge, dipoles and slopes take its mean, while the series takes the highest valence state and the lowest conduction one. Under biaxial strain the crystal is a film on the named plane with a free face, and under uniaxial stress a bar along the named direction with free sides, both by linear elasticity. Slopes are for the printed orientation under each equivalent plane or direction. The series takes at each sign the one that lowers the energy most, as if the defect could turn.", "notes": [], "host_crystal": {"space_group": "F-43m", "a_b_c_Å": {"HSE06": [5.683, 5.683, 5.683], "DD-r²SCAN": [5.658, 5.658, 5.658], "r²SCAN": [5.668, 5.668, 5.668]}, "volume_per_atom_Å3": {"HSE06": 22.95, "DD-r²SCAN": 22.64, "r²SCAN": 22.76}, "bulk_modulus_GPa": {"HSE06": 72, "DD-r²SCAN": 75, "r²SCAN": 72}, "elastic_constants_in_HSE06_GPa": {"C11": 117, "C12": 50, "C44": 60}, "band_gap_eV": {"HSE06": 1.29, "DD-r²SCAN": 1.4, "r²SCAN": 0.96}, "gap_under_pressure_meV_per_GPa": {"HSE06": 118.0, "DD-r²SCAN": 113.3, "r²SCAN": 110.7, "G₀W₀": 123.9}, "dipole_to_add_per_unit_charge_for_the_conduction_band_in_HSE06_eV": [8.5, 8.5, 8.5, 0.0, 0.0, 0.0]}, "states": [{"charge": -1, "net_spin_μB": 0, "structure_in_HSE06": {"point_group_within_0.04_Å": "3m", "in_words": "One Zn has 1 N at 2.13 Å and 3 As at 2.53 Å, and lies 0.45 Å from a site of Ga, which in the perfect crystal has 4 neighbours at a mean 2.46 Å. One N has 3 Ga at 2.01 Å and 1 Zn at 2.13 Å, and lies on a site of As, which in the perfect crystal has 4 neighbours at a mean 2.46 Å. The host's other largest moves are Ga by 0.41 Å, Ga by 0.41 Å and Ga by 0.41 Å.", "nearest_atoms_Å": ["Zn -0.62 0.62 -0.62", "N 0.62 -0.62 0.62", "Ga -0.61 -1.74 1.74", "Ga 1.74 0.61 1.74", "Ga 1.74 -1.74 -0.61", "As -2.21 2.21 0.52", "As -2.21 -0.52 -2.21", "As 0.52 2.21 -2.21"]}, "Bader_charges_and_volumes_in_HSE06": "Zn +0.77 e and 15.2 Å³; N -1.55 e and 16.6 Å³; the perfect host's As -0.81 e and 29.4 Å³; the perfect host's Ga +0.81 e and 16.5 Å³", "elastic_dipole_eV": {"HSE06": [-13.6, -13.6, -13.6, -0.5, 0.5, -0.5], "DD-r²SCAN": [-14.0, -14.0, -14.0, -0.5, 0.5, -0.5], "r²SCAN": [-13.7, -13.7, -13.7, -0.4, 0.4, -0.4]}, "relaxation_volume_Å3": {"HSE06": -30.3, "DD-r²SCAN": -29.9, "r²SCAN": -30.3}, "relaxation_volume_with_the_Fermi_level_at_the_conduction_band_Å3": {"HSE06": -49.2, "DD-r²SCAN": -48.0, "r²SCAN": -48.0}, "slopes_of_the_formation_energy": {"meV_per_%_of_biaxial_strain": {"(0 0 1), (0 1 0), (1 0 0)": {"HSE06": 157, "DD-r²SCAN": 160, "r²SCAN": 157}}, "meV_per_%_of_strain_under_uniaxial_stress": {"[1 1 0], [1 0 -1], [0 1 1]": {"HSE06": 82, "DD-r²SCAN": 83, "r²SCAN": 81}, "[1 -1 0], [0 1 -1], [1 0 1]": {"HSE06": 72, "DD-r²SCAN": 74, "r²SCAN": 73}}}}], "agreement_of_the_methods": "Each of the defect's volumes and slopes has 3 methods. Of the 5 that aren't close to zero, they agree on every sign, and their range is a median 2% of the largest size.", "series_in_HSE06": {"hydrostatic_pressure": {"volume_change_%": [-1.5, 0.0, 1.5], "pressure_GPa": [1.12, 0.0, -1.04], "band_gap_eV": [1.413, 1.285, 1.158], "charge_-1": {"change_in_formation_energy_meV": [-210, 0, 200], "mean_distance_from_Zn_to_its_1_nearest_N_Å": [2.117, 2.133, 2.15], "mean_distance_from_N_to_its_3_nearest_Ga_Å": [2.005, 2.014, 2.022]}}, "biaxial_strain_on_(0 0 1)_unless_another_is_named": {"strain_%": [-2.0, -1.0, 0.0, 1.0, 2.0], "stress_GPa": [-2.67, -1.29, 0.0, 1.2, 2.32], "volume_change_per_unit_strain": 1.15, "band_gap_eV": [1.393, 1.343, 1.285, 1.115, 0.947], "rise_of_the_valence_top_beyond_its_mean_slope_meV": [83, 39, 0, 72, 139], "what_spin–orbit_coupling_would_add_to_that_rise_meV": [1, 0, 0, -30, -49], "charge_-1": {"change_in_formation_energy_meV": [-417, -201, 0, 81, 156], "mean_distance_from_Zn_to_its_1_nearest_N_Å": [2.108, 2.12, 2.133, 2.149, 2.162], "mean_distance_from_N_to_its_3_nearest_Ga_Å": [2.001, 2.007, 2.014, 2.02, 2.026]}}, "uniaxial_stress_along_[1 1 0]_unless_another_is_named": {"strain_%": [-1.0, 0.0, 1.0], "stress_GPa": [-1.25, 0.0, 1.19], "volume_change_per_unit_strain": 0.56, "band_gap_eV": [1.271, 1.285, 1.201], "rise_of_the_valence_top_beyond_its_mean_slope_meV": [60, 0, 34], "what_spin–orbit_coupling_would_add_to_that_rise_meV": [-25, 0, -7], "charge_-1": {"direction": ["[1 1 0]", null, "[1 -1 0]"], "change_in_formation_energy_meV": [-144, 0, 36], "mean_distance_from_Zn_to_its_1_nearest_N_Å": [2.131, 2.133, 2.144], "mean_distance_from_N_to_its_3_nearest_Ga_Å": [2.01, 2.014, 2.016]}}}, "run_times": ["HSE06 relaxation and search for lower states of the perfect supercell, in the DFT code (256 atoms): 126 s on one H200.", "HSE06 relaxation and search for lower states, in the DFT code (256 atoms): 153 s on one H100.", "HSE06 relaxations and searches for lower states under strain of the perfect supercell, in the DFT code (256 atoms): 252 s on one H100.", "HSE06 relaxations and searches for lower states under strain of the perfect supercell, in the DFT code, 3 runs (256 atoms): 242 to 459 s each on one H200.", "HSE06 relaxations and searches for lower states under strain, in the DFT code (256 atoms): 1,073 s on one H100.", "DD-r²SCAN relaxation and search for lower states of the perfect supercell, in the DFT code (256 atoms): 180 s on one H100.", "DD-r²SCAN relaxation and search for lower states, in the DFT code (256 atoms): 190 s on one H100.", "r²SCAN relaxation and search for lower states of the perfect supercell, in the DFT code (256 atoms): 332 s on 32 vCPUs (AMD EPYC).", "r²SCAN relaxation and search for lower states, in the DFT code (256 atoms): 793 s on 32 vCPUs (AMD EPYC 9755)."]}